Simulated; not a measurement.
{"series": "NH₂ replaced by X (4.3 per nm², or 2/3 for each (1×1) cell of the unreconstructed face), on AlN(10-10), with one NH₂ on each top Al and one H on each top N", "what_changes": "the halogen X", "about": "These values are gathered from the members' own records, and the series may have further members that aren't given here. A pair of members is compared in the methods that have both. The methods disagree on it if two put it in opposite orders, each by more than any stated margin, and it's otherwise too close to tell if one is within that margin. Signs are counted likewise. A percentage is null where the mean size is within the margin. Agreement between methods doesn't show that they're right.", "quantities": [{"quantity": "the mean energy of NH₂(surface) + HX(g) → X(surface) + NH₃(g), in eV", "methods_and_checks": ["r²SCAN+rVV10, on the lowest structures that a search on learned potentials and DFT's relaxations found. A mean or a change counts from the starting surface. RPBE, rev-vdW-DF2 and HSE06 are single points on the r²SCAN+rVV10 structures and lattice, and of those only rev-vdW-DF2 has dispersion. The cell keeps the untreated lattice, so a modified layer can be strained. Energies have no zero-point, thermal or spin–orbit terms, and none is a barrier. These values haven't been checked against measurements."], "members": [{"member": "F", "note": "The added atoms lie on the surface, and break none of its back bonds.", "r²SCAN+rVV10": -1.36, "RPBE": -1.46, "rev-vdW-DF2": -1.29, "HSE06": -1.38}, {"member": "Cl", "note": "The added atoms lie on the surface, and break none of its back bonds. Formed, and still on the surface: 2 NH₃ (2 bonded to an atom of the surface).", "r²SCAN+rVV10": -0.98, "RPBE": -0.95, "rev-vdW-DF2": -0.94, "HSE06": -0.98}, {"member": "Br", "note": "The added atoms lie on the surface, and break none of its back bonds. Formed, and still on the surface: 2 NH₃ (2 bonded to an atom of the surface).", "r²SCAN+rVV10": -0.86, "RPBE": -0.78, "rev-vdW-DF2": -0.81, "HSE06": -0.85}], "agreement": {"margin": 0.03, "all methods": {"on_each_member's_sign": {"agree": 3, "disagree": 0}, "on_each_pair's_order": {"agree": 3, "disagree": 0}}, "RPBE against r²SCAN+rVV10": {"on_each_member's_sign": {"agree": 3, "disagree": 0}, "on_each_pair's_order": {"agree": 3, "disagree": 0}, "mean_difference": 0.00333, "mean_absolute_difference_as_percent_of_the_mean_size": 6.6, "mean_absolute_difference_in_changes_between_members_as_percent_of_their_mean_size": 36.0}, "rev-vdW-DF2 against r²SCAN+rVV10": {"on_each_member's_sign": {"agree": 3, "disagree": 0}, "on_each_pair's_order": {"agree": 3, "disagree": 0}, "mean_difference": 0.0533, "mean_absolute_difference_as_percent_of_the_mean_size": 5.0, "mean_absolute_difference_in_changes_between_members_as_percent_of_their_mean_size": 6.0}, "HSE06 against r²SCAN+rVV10": {"on_each_member's_sign": {"agree": 3, "disagree": 0}, "on_each_pair's_order": {"agree": 3, "disagree": 0}, "mean_difference": -0.00333, "mean_absolute_difference_as_percent_of_the_mean_size": 0.9, "mean_absolute_difference_in_changes_between_members_as_percent_of_their_mean_size": 6.0}}}, {"quantity": "the rise of the vacuum level over the slab's inside, in eV", "methods_and_checks": ["r²SCAN+rVV10, on the lowest structures that a search on learned potentials and DFT's relaxations found. A mean or a change counts from the starting surface. RPBE, rev-vdW-DF2 and HSE06 are single points on the r²SCAN+rVV10 structures and lattice, and of those only rev-vdW-DF2 has dispersion. The cell keeps the untreated lattice, so a modified layer can be strained. Energies have no zero-point, thermal or spin–orbit terms, and none is a barrier. These values haven't been checked against measurements."], "members": [{"member": "F", "r²SCAN+rVV10": 1.4, "RPBE": 1.36, "rev-vdW-DF2": 1.37, "HSE06": 1.45}, {"member": "Cl", "r²SCAN+rVV10": 0.65, "RPBE": 0.61, "rev-vdW-DF2": 0.64, "HSE06": 0.65}, {"member": "Br", "r²SCAN+rVV10": 0.81, "RPBE": 0.75, "rev-vdW-DF2": 0.78, "HSE06": 0.81}], "agreement": {"margin": 0.03, "all methods": {"on_each_member's_sign": {"agree": 3, "disagree": 0}, "on_each_pair's_order": {"agree": 3, "disagree": 0}}, "RPBE against r²SCAN+rVV10": {"on_each_member's_sign": {"agree": 3, "disagree": 0}, "on_each_pair's_order": {"agree": 3, "disagree": 0}, "mean_difference": -0.0467, "mean_absolute_difference_as_percent_of_the_mean_size": 4.9, "mean_absolute_difference_in_changes_between_members_as_percent_of_their_mean_size": 2.7}, "rev-vdW-DF2 against r²SCAN+rVV10": {"on_each_member's_sign": {"agree": 3, "disagree": 0}, "on_each_pair's_order": {"agree": 3, "disagree": 0}, "mean_difference": -0.0233, "mean_absolute_difference_as_percent_of_the_mean_size": 2.4, "mean_absolute_difference_in_changes_between_members_as_percent_of_their_mean_size": 2.7}, "HSE06 against r²SCAN+rVV10": {"on_each_member's_sign": {"agree": 3, "disagree": 0}, "on_each_pair's_order": {"agree": 3, "disagree": 0}, "mean_difference": 0.0167, "mean_absolute_difference_as_percent_of_the_mean_size": 1.7, "mean_absolute_difference_in_changes_between_members_as_percent_of_their_mean_size": 6.7}}}, {"quantity": "the energy to take off AlX₃(g), in eV", "methods_and_checks": ["r²SCAN+rVV10. Each value is one local removal from the lowest structure that a search found, with ligands from within 5 Å. What stays behind was only relaxed, so a value is an upper bound, and can jump by several eV between members with the atom that was within reach and how well its hole heals. All the methods share those structures, so their agreement doesn't make such a jump a trend in etching. None has been checked against a measurement. RPBE, rev-vdW-DF2 and HSE06 are single points on the r²SCAN+rVV10 structures and lattice, and of those only rev-vdW-DF2 has dispersion. The cell keeps the untreated lattice, so a modified layer can be strained. Energies have no zero-point, thermal or spin–orbit terms, and none is a barrier."], "members": [{"member": "F", "note": "Bonds cut: 3 Al–N and 2 Al–F. It had 1 of its 3 ligands, and took 2 from other atoms.", "r²SCAN+rVV10": 7.81, "RPBE": 6.06, "rev-vdW-DF2": 7.18, "HSE06": 7.17}, {"member": "Cl", "note": "Bonds cut: 3 Al–N and 2 Al–Cl. It had 1 of its 3 ligands, and took 2 from other atoms.", "r²SCAN+rVV10": 8.26, "RPBE": 5.99, "rev-vdW-DF2": 7.67, "HSE06": 7.43}, {"member": "Br", "note": "Bonds cut: 4 Al–N and 3 Al–Br. It had none of its 3 ligands, and took 3 from other atoms.", "r²SCAN+rVV10": 10.3, "RPBE": 7.7, "rev-vdW-DF2": 9.55, "HSE06": 9.44}], "agreement": {"margin": 0.03, "all methods": {"on_each_member's_sign": {"agree": 3, "disagree": 0}, "on_each_pair's_order": {"agree": 2, "disagree": 1}}, "RPBE against r²SCAN+rVV10": {"on_each_member's_sign": {"agree": 3, "disagree": 0}, "on_each_pair's_order": {"agree": 2, "disagree": 1}, "mean_difference": -2.21, "mean_absolute_difference_as_percent_of_the_mean_size": 25.1, "mean_absolute_difference_in_changes_between_members_as_percent_of_their_mean_size": 34.1}, "rev-vdW-DF2 against r²SCAN+rVV10": {"on_each_member's_sign": {"agree": 3, "disagree": 0}, "on_each_pair's_order": {"agree": 3, "disagree": 0}, "mean_difference": -0.657, "mean_absolute_difference_as_percent_of_the_mean_size": 7.5, "mean_absolute_difference_in_changes_between_members_as_percent_of_their_mean_size": 6.4}, "HSE06 against r²SCAN+rVV10": {"on_each_member's_sign": {"agree": 3, "disagree": 0}, "on_each_pair's_order": {"agree": 3, "disagree": 0}, "mean_difference": -0.777, "mean_absolute_difference_as_percent_of_the_mean_size": 8.8, "mean_absolute_difference_in_changes_between_members_as_percent_of_their_mean_size": 8.8}}}]}